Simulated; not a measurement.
{"formula": "Gd6ZnSi2S14", "space_group": "P3", "property": "effective masses", "method": {"name": "r²SCAN without spin–orbit coupling or phonons, as the bare bands' conductivity masses, averaged over each edge's carriers at 300 K", "program": "The DFT code and BoltzTraP2 26.3.1", "known_error": "We have no test on magnets or on bands as narrow as its holes', whose masses depend strongly on the functional, and whose real carriers often hop as small polarons."}, "notes": ["A carrier's mass is the harmonic mean over directions.", "The distance to the next band is the least at one k-point, among the states within 0.1 eV of the edge.", "The masses are averaged over magnetic domains.", "A density-of-states mass is that of one band with both spins which would hold as many carriers.", "Spin–orbit coupling on its heavy atoms can change the masses markedly.", "The moments are held in their order, which a real crystal may have lost at 300 K. Another order, even of nearly the same energy, can halve or double a heavy mass.", "Coordinates of k are in the reciprocal axes of the conventional cell.", "The remaining notes are on the crystal's structure and ground state.", "The gap in r²SCAN is typically 20 to 30% too narrow, by our tests.", "r²SCAN can choose the wrong magnetic order, or give one to a crystal that really has none."], "caution": "The crystal's structure or ground state is in some doubt; see the notes after the results.", "structure": {"cell": {"a": 9.946, "c": 5.683}, "sites": [["Gd", "3d", 0.1273, 0.3563, 0], ["Gd", "3d", 0.3572, 0.2291, 0.4965], ["Zn", "1a", 0, 0, 0.7606], ["Si", "1b", "1/3", "2/3", 0.415], ["Si", "1c", "2/3", "1/3", 0.9073], ["S", "1b", "1/3", "2/3", 0.7832], ["S", "1c", "2/3", "1/3", 0.2763], ["S", "3d", 0.0902, 0.247, 0.5343], ["S", "3d", 0.1082, 0.5855, 0.2679], ["S", "3d", 0.2483, 0.16, 0.0145], ["S", "3d", 0.5229, 0.108, 0.7618]], "relaxed_in": "r²SCAN", "starting_structure": "a guess, made by putting other elements into another crystal's structure, and relaxing or resizing it with learned potentials"}, "values": {"electron_mass_mₑ": 1.4, "electron_masses_by_direction_mₑ": {"in the ab plane": 1.6, "along c": 1.1}, "electron_density_of_states_mass_mₑ": 1.9, "effective_density_of_conduction_states_at_300_K_per_cm3": 6.4e+19, "conduction_bottom_at": "near k = (0.61, −0.28, 0.03)", "distance_to_the_next_conduction_band_of_its_spin_eV": 0.15, "distance_to_the_conduction_bottom_of_the_other_spin_eV": 0.01, "hole_mass_mₑ": 3.4, "hole_masses_by_direction_mₑ": {"in the ab plane": 3.2, "along c": 3.8}, "hole_density_of_states_mass_mₑ": 3.4, "effective_density_of_valence_states_at_300_K_per_cm3": 1.6e+20, "valence_top_at": "M", "distance_to_the_next_valence_band_of_its_spin_eV": 0.0, "distance_to_the_valence_top_of_the_other_spin_eV": 0.01}, "ground_state": {"method": "r²SCAN", "program": "dft", "energy_above_hull_meV_per_atom": 0, "magnetic_order": "ferrimagnetic", "kind_of_order_is_decided_in_this_method": false}, "notes_on_the_results": {"notes": ["The remaining notes are on the crystal's structure and ground state.", "The magnetic order is undecided, since the lowest states are too close to rank with confidence. Its opposed Gd moments are equal, as in an antiferromagnet, and it counts as ferrimagnetic only because no symmetry relates their sites."]}, "run_times": {"this_property": ["r²SCAN single point with band energies, 9 runs (23 atoms, 128 k-points, spin-polarised): from 51 s (bands at 1 k-point) to 1.9 min (bands at 263 k-points) on 16 vCPUs (AMD EPYC), summing to 13 min.", "BoltzTraP2, band interpolation and Boltzmann transport (23 atoms, 47 bands, 594 irreducible k-points): 17 s on 4 vCPUs (AMD EPYC).", "Together these used 3.5 vCPU-hours."]}}